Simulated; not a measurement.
{"series": "Adsorption of O2 on bare HfO₂", "what_changes": "its form and face", "about": "These values are gathered from the members' own records, and the series may have further members that aren't given here. A pair of members is compared in the methods that have both. The methods disagree on it if two put it in opposite orders, each by more than any stated margin, and it's otherwise too close to tell if one is within that margin. Signs are counted likewise. A percentage is null where the mean size is within the margin. Agreement between methods doesn't show that they're right.", "quantities": [{"quantity": "adsorption energy, in eV", "methods_and_checks": ["Plane-wave PAW DFT, with one adsorbate in a periodic slab's cell. A learned potential proposed the poses, r²SCAN+rVV10 relaxed the best, and the other functionals took its lowest structure, which they relaxed again on metals and left as it was elsewhere, so another form may be lower in them. Each value is for the lowest structure found in which the adsorbate stays whole, counted from the clean slab and the free adsorbate, and is negative for binding. A member that reacted in every start, or in effect in its lowest structure, is missing. Reactions weren't searched for and no barrier was calculated, so a member with no remark on a lower product may be only metastable too. Members can also differ in their cell, as each one's coverage shows, and unlike surfaces in their slab's thickness and in how fully they're ended."], "members": [{"member": "bare monoclinic HfO₂(-111)", "note": "0.8 per nm²; O bonded to the surface's Hf at 2.58 Å; its class is unchecked against measurements", "r²SCAN+rVV10": -0.3, "rev-vdW-DF2": -0.21, "RPBE-D3": -0.09, "HSE06-D3": -0.19, "ωB97M-V": -0.26}, {"member": "bare monoclinic HfO₂(001)", "note": "0.9 per nm²; O bonded to the surface's Hf at 2.15 Å; counted from a metastable form of the clean slab; its class is unchecked against measurements", "r²SCAN+rVV10": -0.32, "rev-vdW-DF2": -0.3, "RPBE-D3": 0.24, "HSE06-D3": -0.19, "ωB97M-V": -0.41}, {"member": "bare amorphous HfO₂", "note": "0.8 per nm²; O bonded to the surface's Hf at 2.46 Å; its class is unchecked against measurements", "r²SCAN+rVV10": -0.39, "rev-vdW-DF2": -0.29, "RPBE-D3": -0.13, "HSE06-D3": -0.26, "ωB97M-V": -0.33}], "agreement": {"margin": 0.05, "all methods": {"on_each_member's_sign": {"agree": 2, "disagree": 1}, "on_each_pair's_order": {"agree": 0, "disagree": 2, "too_close_to_tell": 1}}, "rev-vdW-DF2 against r²SCAN+rVV10": {"on_each_member's_sign": {"agree": 3, "disagree": 0}, "on_each_pair's_order": {"agree": 1, "disagree": 0, "too_close_to_tell": 2}, "mean_difference": 0.07, "mean_absolute_difference_as_percent_of_the_mean_size": 20.8, "mean_absolute_difference_in_changes_between_members_as_percent_of_their_mean_size": 88.9}, "RPBE-D3 against r²SCAN+rVV10": {"on_each_member's_sign": {"agree": 2, "disagree": 1}, "on_each_pair's_order": {"agree": 1, "disagree": 0, "too_close_to_tell": 2}, "mean_difference": 0.343, "mean_absolute_difference_as_percent_of_the_mean_size": 102.0, "mean_absolute_difference_in_changes_between_members_as_percent_of_their_mean_size": 388.9}, "HSE06-D3 against r²SCAN+rVV10": {"on_each_member's_sign": {"agree": 3, "disagree": 0}, "on_each_pair's_order": {"agree": 2, "disagree": 0, "too_close_to_tell": 1}, "mean_difference": 0.123, "mean_absolute_difference_as_percent_of_the_mean_size": 36.6, "mean_absolute_difference_in_changes_between_members_as_percent_of_their_mean_size": 22.2}, "ωB97M-V against r²SCAN+rVV10": {"on_each_member's_sign": {"agree": 3, "disagree": 0}, "on_each_pair's_order": {"agree": 1, "disagree": 1, "too_close_to_tell": 1}, "mean_difference": 0.00333, "mean_absolute_difference_as_percent_of_the_mean_size": 18.8, "mean_absolute_difference_in_changes_between_members_as_percent_of_their_mean_size": 166.7}}}]}